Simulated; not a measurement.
{"formula": "Ta2NbO6", "space_group": "P4_2/mnm", "property": "Bader charges", "method": {"name": "r²SCAN, with Bader's analysis of the density", "program": "our DFT code", "known_error": "In our tests on over 100 crystals, our DFT code's and VASP's mean charges of an element differed by 0.01 e in the median, and by about 0.3 e at most, in perchlorates, where our DFT code's match a calculation with all the electrons."}, "notes": ["A Bader charge is not an oxidation state: in a salt it's usually smaller, and in an alloy it also counts how the atoms share the space.", "Our own script averages the atoms' charges, and gives any maximum of the density on a bond between two like atoms of a non-metal or metalloid to those atoms.", "The values leave out spin–orbit coupling.", "The remaining notes are on the crystal's structure and ground state.", "r²SCAN can choose the wrong magnetic order, or give one to a crystal that really has none."], "caution": "The crystal's structure or ground state is in some doubt; see the notes after the results.", "structure": {"cell": {"a": 4.956, "c": 8.684}, "sites": [["Ta", "4e", 0, 0, 0.3201], ["Nb", "2a", 0, 0, 0], ["O", "4f", 0.3062, 0.3062, 0], ["O", "8j", 0.2822, 0.2822, 0.3296]], "relaxed_in": "r²SCAN", "starting_structure": "a guess, made by putting other elements into another crystal's structure, and relaxing or resizing it with learned potentials"}, "values": {"mean_charges_e": {"Ta": 2.81, "Nb": 2.07, "O": -1.28}, "mean_basin_volumes_Å3": {"Ta": 9.5, "Nb": 11.7, "O": 12.7}}, "ground_state": {"method": "r²SCAN", "program": "our DFT code", "energy_above_hull_meV_per_atom": 67, "magnetic_order": "antiferromagnetic"}, "notes_on_the_results": {"notes": ["The remaining notes are on the crystal's structure and ground state.", "Without a U, the gap in r²SCAN of a compound with moments on an open d shell can be several times too narrow."]}, "run_times": {"this_property": ["Our DFT code, r²SCAN single point with Bader charges (36 atoms, 216 k-points, spin-polarised): 4.4 min on 16 vCPUs (AMD EPYC)."]}}